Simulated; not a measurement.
{"series": "Adsorption of compounds of Hf on hydroxylated wurtzite ZnO(10-10), with 3.0 terminal OH, 3.0 bridging OH and 3.0 H₂O per nm²", "what_changes": "the ligands", "about": "These values are gathered from the members' own records, and the series may have further members that aren't given here. A pair of members is compared in the methods that have both. The methods disagree on it if two put it in opposite orders, each by more than any stated margin, and it's otherwise too close to tell if one is within that margin. Signs are counted likewise. A percentage is null where the mean size is within the margin. Agreement between methods doesn't show that they're right.", "quantities": [{"quantity": "adsorption energy, in eV", "methods_and_checks": ["Plane-wave PAW DFT, with one adsorbate in a periodic slab's cell. A learned potential proposed the poses, r²SCAN+rVV10 relaxed the best, and the other functionals took its lowest structure, which they relaxed again on metals and left as it was elsewhere, so another form may be lower in them. Each value is for the lowest structure found in which the adsorbate stays whole, counted from the clean slab and the free adsorbate, and is negative for binding. A member that reacted in every start, or in effect in its lowest structure, is missing. Reactions weren't searched for and no barrier was calculated, so a member with no remark on a lower product may be only metastable too. Members can also differ in their cell, as each one's coverage shows, and unlike surfaces in their slab's thickness and in how fully they're ended."], "members": [{"member": "HfCl4", "note": "0.7 per nm²; Hf bonded to the surface's O at 2.08 Å, hydrogen-bonded, with 1 O–H bond of the slab opened; its class is unchecked against measurements", "r²SCAN+rVV10": -2.37, "rev-vdW-DF2": -1.7, "RPBE-D3": -1.7, "HSE06-D3": -2.34, "ωB97M-V": -2.52}, {"member": "Hf(NMe2)4", "note": "0.7 per nm²; Hf bonded to the surface's O at 2.19 Å, hydrogen-bonded; the search also met a lower product of a reaction, at -2.48 eV in r²SCAN+rVV10; its class is unchecked against measurements", "r²SCAN+rVV10": -1.64, "rev-vdW-DF2": -1.19, "RPBE-D3": -1.39, "HSE06-D3": -1.5, "ωB97M-V": -1.6}, {"member": "HfCp(NMe2)3", "note": "0.7 per nm²; hydrogen-bonded; the search also met a lower product of a reaction, at -1.50 eV in r²SCAN+rVV10; its class is unchecked against measurements", "r²SCAN+rVV10": -1.01, "rev-vdW-DF2": -0.77, "RPBE-D3": -0.95, "HSE06-D3": -0.95, "ωB97M-V": -1.01}], "agreement": {"margin": 0.05, "all methods": {"on_each_member's_sign": {"agree": 3, "disagree": 0}, "on_each_pair's_order": {"agree": 3, "disagree": 0}}, "rev-vdW-DF2 against r²SCAN+rVV10": {"on_each_member's_sign": {"agree": 3, "disagree": 0}, "on_each_pair's_order": {"agree": 3, "disagree": 0}, "mean_difference": 0.453, "mean_absolute_difference_as_percent_of_the_mean_size": 27.1, "mean_absolute_difference_in_changes_between_members_as_percent_of_their_mean_size": 31.6}, "RPBE-D3 against r²SCAN+rVV10": {"on_each_member's_sign": {"agree": 3, "disagree": 0}, "on_each_pair's_order": {"agree": 3, "disagree": 0}, "mean_difference": 0.327, "mean_absolute_difference_as_percent_of_the_mean_size": 19.5, "mean_absolute_difference_in_changes_between_members_as_percent_of_their_mean_size": 44.9}, "HSE06-D3 against r²SCAN+rVV10": {"on_each_member's_sign": {"agree": 3, "disagree": 0}, "on_each_pair's_order": {"agree": 3, "disagree": 0}, "mean_difference": 0.0767, "mean_absolute_difference_as_percent_of_the_mean_size": 4.6, "mean_absolute_difference_in_changes_between_members_as_percent_of_their_mean_size": 8.1}, "ωB97M-V against r²SCAN+rVV10": {"on_each_member's_sign": {"agree": 3, "disagree": 0}, "on_each_pair's_order": {"agree": 3, "disagree": 0}, "mean_difference": -0.0367, "mean_absolute_difference_as_percent_of_the_mean_size": 3.8, "mean_absolute_difference_in_changes_between_members_as_percent_of_their_mean_size": 14.0}}}]}